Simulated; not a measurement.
{"formula": "TiPt7Ge2", "space_group": "I4/mmm", "property": "plasma frequency and Fermi velocity", "method": {"name": "r²SCAN", "program": "The DFT code and BoltzTraP2 26.3.1", "known_error": "In our tests on 28 metals, its plasma frequencies missed the measured ones by 13% in the median and were mostly too high, most of all in the magnets Fe and FeSn, at 1.7 and 2.6 times the measured."}, "notes": ["BoltzTraP2 interpolated the bands from 302 irreducible k-points. The sums over the Fermi surface are at 300 K, without spin–orbit coupling. The plasma frequency is Drude's, unscreened. All electrons are taken to have one mean free path λ, which isn't calculated. Correlations that make electrons heavier are left out."], "structure": {"cell": {"a": 3.976, "c": 20.233}, "sites": [["Ti", "2a", 0, 0, 0], ["Pt", "2b", 0, 0, 0.5], ["Pt", "4d", 0, 0.5, 0.25], ["Pt", "8g", 0, 0.5, 0.0951], ["Ge", "4e", 0, 0, 0.3269]], "relaxed_in": "r²SCAN", "starting_structure": "a guess, made by putting other elements into another crystal's structure, and relaxing or resizing it with learned potentials"}, "values": {"plasma_frequency_eV": 3.76, "rms_fermi_velocity_1e5_m_per_s": 5.15, "resistivity_times_mean_free_path_1e-16_ohm_m2": 19.1, "lowest_plasma_frequency_eV": 3.05, "highest_plasma_frequency_eV": 4.07, "resistivity_times_mean_free_path_along_best_axis_1e-16_ohm_m2": 16.7, "resistivity_times_mean_free_path_along_worst_axis_1e-16_ohm_m2": 27.2}, "ground_state": {"method": "r²SCAN", "program": "dft", "energy_above_hull_meV_per_atom": 0, "magnetic_order": "none"}, "notes_on_the_results": {"notes": ["The plasma frequency is 4.07 eV in the ab plane and 3.05 along c, with a root mean square of 3.76. On their own k-mesh, these sums have 0.33 states per eV and atom at the Fermi level.", "The resistivity times λ is 16.7 × 10⁻¹⁶ Ω m² in the ab plane and 27.2 along c, with a harmonic mean of 19.1."]}, "run_times": {"this_property": ["r²SCAN single point with band energies (10 atoms, 288 k-points, bands at 65 k-points): 15 s on 4 vCPUs (AMD EPYC).", "r²SCAN single point with band energies, 4 runs (10 atoms, 288 k-points): from 12 s (bands at 157 k-points) to 19 s (bands at 320 k-points) on 16 vCPUs (AMD EPYC), summing to 66 s.", "BoltzTraP2, band interpolation and Boltzmann transport, 3 runs (10 atoms, 7 bands): from 4 s (65 irreducible k-points) to 7 s (302 irreducible k-points) on 4 vCPUs (AMD EPYC), summing to 17 s.", "Together these used 20 vCPU-minutes."]}}